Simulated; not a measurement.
{"formula": "Ba2PN3", "space_group": "P-1", "property": "elastic stiffness", "method": {"name": "r²SCAN, from the stresses under strains of about 1% with the atoms relaxed, at 0 K", "program": "dft", "known_error": "In our tests of r²SCAN on semiconductors and insulators without moments, the bulk modulus was typically 6% from the measured one (167 crystals), and the shear modulus 4%, mostly too high (57)."}, "notes": ["The constants are the independent ones, in Voigt's notation, with x along a and y in the plane of a and b.", "The first three moduli are a polycrystal's, as Hill's means of Reuss's and Voigt's bounds, and they give the sound speeds and the Debye temperature. The hydrostatic bulk modulus is a single crystal's, in the limit of zero pressure. The minimum conductivity is Cahill's estimate of what vibrations alone would carry in the same solid fully disordered, at high temperature, and isn't the crystal's.", "An elastically stable crystal can still have unstable vibrations.", "The remaining notes are on the crystal's structure and ground state.", "The gap in r²SCAN is typically 20 to 30% too narrow, by our tests."], "caution": "Some of these results are doubtful; see the notes after them.", "structure": {"cell": {"a": 5.942, "b": 6.208, "c": 6.973, "alpha": 72.72, "beta": 66.41, "gamma": 62.31}, "sites": [["Ba", "2i", 0.0752, 0.1921, 0.1602], ["Ba", "2i", 0.3289, 0.5605, 0.3028], ["P", "2i", 0.3744, 0.0552, 0.6797], ["N", "2i", 0.1817, 0.3365, 0.7266], ["N", "2i", 0.3166, 0.9616, 0.4979], ["N", "2i", 0.3914, 0.8489, 0.887]], "relaxed_in": "r²SCAN", "starting_structure": "a guess, made by putting other elements into another crystal's structure, and relaxing or resizing it with learned potentials"}, "values": {"bulk_modulus_GPa": 80.9, "shear_modulus_GPa": 33.1, "young_modulus_GPa": 87.3, "poisson_ratio": 0.32, "elastically_stable": true, "elastic_constants_GPa": {"C11": 119, "C12": 40.0, "C13": 49.6, "C22": 164, "C23": 59.0, "C33": 160, "C44": 47.3, "C55": 31.7, "C66": 15.1, "C14": -2.5, "C15": 1.2, "C16": -2.4, "C24": -3.1, "C25": 3.4, "C26": 2.6, "C34": 16.7, "C35": -9.2, "C36": -0.7, "C45": -0.5, "C46": 0.7, "C56": -7.6}, "density_g_per_cm3": 5.58, "hydrostatic_bulk_modulus_GPa": 79.4, "bulk_modulus_bounds_GPa": [79.4, 82.3], "shear_modulus_bounds_GPa": [27.7, 38.5], "universal_anisotropy_index": 2.0, "bulk_over_shear_modulus": 2.44, "young_moduli_along_x_y_z_GPa": [98.9, 134, 116], "linear_compressibilities_along_x_y_z_per_TPa": [5.89, 3.45, 3.25], "longitudinal_sound_speed_km_per_s": 4.73, "transverse_sound_speed_km_per_s": 2.43, "mean_sound_speed_km_per_s": 2.73, "debye_temperature_K": 314, "minimum_lattice_thermal_conductivity_W_per_m_K": 0.8}, "ground_state": {"method": "r²SCAN", "program": "dft", "energy_above_hull_meV_per_atom": 0, "magnetic_order": "none"}, "notes_on_the_results": {"notes": ["The crystal is so anisotropic that its polycrystal's shear modulus, and what follows from that, is only a rough guide."]}, "run_times": {"this_property": ["r²SCAN relaxation in a fixed cell for the elastic constants, 13 runs (12 atoms, 100 k-points): from 10 s (1 step) to 19 s (6 steps) on 16 vCPUs (AMD EPYC), summing to 3.4 min."]}}